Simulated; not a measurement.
{"formula": "CsCl4", "space_group": "P2_1/c", "property": "effective masses", "method": {"name": "r²SCAN+rVV10 without spin–orbit coupling or phonons, as the bare bands' conductivity masses, averaged over each edge's carriers at 300 K", "program": "The DFT code and BoltzTraP2 26.3.1"}, "notes": ["A carrier's mass is the harmonic mean over directions.", "The distance to the next band is the least at one k-point, among the states within 0.1 eV of the edge.", "A density-of-states mass gives the effective density of states at 300 K, and can lie under the conductivity mass where a band isn't parabolic.", "Values are capped at 50 mₑ. A heavier mass is only rough, and the interpolation's noise can make it far too light.", "Coordinates of k are in the reciprocal axes of the conventional cell.", "The remaining notes are on the crystal's structure and ground state.", "DFT overbinds the Cl₃⁻ ion. In our test of the free ion, Cl⁻ and Cl₂ bind by 1.07 eV in CCSD(T), but by 1.50 in r²SCAN and 1.29 in HSE06. So a crystal that holds it can seem more stable than it is, by about that difference for each ion. In our tests on three salts of Br₃⁻ and I₃⁻, which are measured from the solid halogens, r²SCAN and HSE06 differed by under 0.1 eV, against 0.6 to 0.7 for those of F₃⁻.", "The gap of a halide in r²SCAN+rVV10 is typically 25 to 35% too narrow, by our tests."], "caution": "Some of these results are doubtful; see the notes after them.", "structure": {"cell": {"a": 8.849, "b": 7.517, "c": 10.198, "beta": 114.35}, "sites": [["Cs", "4e", 0.2215, 0.1428, 0.3052], ["Cl", "4e", 0.0507, 0.6261, 0.9985], ["Cl", "4e", 0.1792, 0.5431, 0.4631], ["Cl", "4e", 0.3704, 0.7027, 0.3952], ["Cl", "4e", 0.4627, 0.1341, 0.6703]], "relaxed_in": "r²SCAN+rVV10", "starting_structure": "a guess, made by putting other elements into another crystal's structure, and relaxing or resizing it with learned potentials"}, "values": {"electron_mass_mₑ": "over 50", "electron_masses_by_direction_mₑ": {"along b": 47, "at 12° from a": "over 50", "at 12° from the normal to the ab plane": "over 50"}, "electron_density_of_states_mass_mₑ": 28, "effective_density_of_conduction_states_at_300_K_per_cm3": 3.7e+21, "conduction_bottom_at": "near k = (0.06, 0.41, −0.03)", "distance_to_the_next_conduction_band_eV": 0.0, "hole_mass_mₑ": 11, "hole_masses_by_direction_mₑ": {"along b": 9.7, "at 4° from [10−1]": 9.9, "at 13° from [101]": 15}, "hole_density_of_states_mass_mₑ": 13, "effective_density_of_valence_states_at_300_K_per_cm3": 1.1e+21, "valence_top_at": "zone-boundary point k = (0.5, 0, 0)", "distance_to_the_next_valence_band_eV": 0.0}, "ground_state": {"method": "r²SCAN+rVV10", "program": "dft", "energy_above_hull_meV_per_atom": 1, "magnetic_order": "none"}, "notes_on_the_results": {"notes": ["Electrons, whose edge lies at a point near k = (0.06, 0.41, −0.03): 46.8 mₑ along b, 130 at 12° from a and 560 at 12° from the normal to the ab plane, with a harmonic mean of 98. Their density-of-states mass, with all bands and valleys, is 28.0 mₑ. At the edge's own wavevector, the next band lies 0.01 eV higher. Among the states within 0.1 eV of the edge, that vertical distance falls to zero.", "The valence band comes within 0.02 eV of its top at a point near k = (0.06, 0.41, −0.03) too."], "on_the_method": {"known_error": "We have no test on bands as narrow as its electrons' and holes', whose masses depend strongly on the functional, and whose real carriers often hop as small polarons."}}, "run_times": {"this_property": ["r²SCAN+rVV10 single point with band energies, 6 runs (20 atoms, 3×3×3 k-mesh): from 11 s (bands at 1 k-point) to 72 s (bands at 320 k-points) on 16 vCPUs, summing to 3.6 min.", "BoltzTraP2, band interpolation and Boltzmann transport (20 atoms, 15 bands, 408 irreducible k-points): 5 s on 4 vCPUs (AMD EPYC).", "Together these used 59 vCPU-minutes."]}}